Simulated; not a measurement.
{"formula": "Y5AgSn3", "space_group": "P6_3/mcm", "property": "plasma frequency and Fermi velocity", "method": {"name": "r²SCAN", "program": "The DFT code and BoltzTraP2 26.3.1", "known_error": "In our tests on 28 metals, its plasma frequencies missed the measured ones by 13% in the median and were mostly too high, most of all in the magnets Fe and FeSn, at 1.7 and 2.6 times the measured."}, "notes": ["BoltzTraP2 interpolated the bands from 660 irreducible k-points. The sums over the Fermi surface are at 300 K, without spin–orbit coupling. The plasma frequency is Drude's, unscreened. All electrons are taken to have one mean free path λ, which isn't calculated. Correlations that make electrons heavier are left out.", "These are the figures of the magnetic order that is given, and can change much with that order."], "caution": "The crystal's structure or ground state is in some doubt; see the notes after the results.", "values": {"plasma_frequency_eV": 2.04, "rms_fermi_velocity_1e5_m_per_s": 2.62, "resistivity_times_mean_free_path_1e-16_ohm_m2": 35.4, "lowest_plasma_frequency_eV": 1.62, "highest_plasma_frequency_eV": 2.69, "resistivity_times_mean_free_path_along_best_axis_1e-16_ohm_m2": 22.1, "resistivity_times_mean_free_path_along_worst_axis_1e-16_ohm_m2": 50.8, "spin_polarisation_of_current_percent": 34}, "structure": {"cell": {"a": 9.177, "c": 6.637}, "sites": [["Y", "4d", "1/3", "2/3", 0], ["Y", "6g", 0.2717, 0, 0.25], ["Ag", "2b", 0, 0, 0], ["Sn", "6g", 0.6173, 0, 0.25]], "relaxed_in": "r²SCAN", "starting_structure": "a guess, made by putting other elements into another crystal's structure, and relaxing or resizing it with learned potentials"}, "ground_state": {"method": "r²SCAN", "program": "dft", "energy_above_hull_meV_per_atom": 18, "magnetic_order": "ferromagnetic", "kind_of_order_is_decided_in_this_method": false}, "notes_on_the_results": {"notes": ["The plasma frequency is 1.62 eV in the ab plane and 2.69 along c, with a root mean square of 2.04.", "The resistivity times λ is 50.8 × 10⁻¹⁶ Ω m² in the ab plane and 22.1 along c, with a harmonic mean of 35.4.", "The mean plasma frequency is 1.67 eV for the majority spin and 1.17 eV for the minority spin, which add in squares. In these sums the two spins have 0.42 and 0.20 states per eV and atom, with root-mean-square velocities of 2.60 and 2.65 × 10⁵ m/s. With one relaxation time, the current's spin polarisation is 34%, in favour of the majority spin.", "The remaining notes are on the crystal's structure and ground state.", "The magnetic order is undecided, since the lowest states are too close to rank with confidence. DFT often gives a metal weak moments that the real one lacks, so this one's may not be real."]}, "run_times": {"this_property": ["r²SCAN single point with band energies, 10 runs (18 atoms, 288 k-points, spin-polarised): from 62 s (bands at 20 k-points) to 2.6 min (bands at 320 k-points) on 16 vCPUs (AMD EPYC), summing to 18 min.", "BoltzTraP2, band interpolation and Boltzmann transport, 5 runs (18 atoms): from 3 s (17 bands, 20 irreducible k-points) to 11 s (19 bands, 660 irreducible k-points) on 4 vCPUs (AMD EPYC), summing to 28 s.", "Together these used 4.9 vCPU-hours."]}}